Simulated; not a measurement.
{"material": "C2/m Nb₆C₅(11-1) on Fm-3m HfO₂(111)", "family": "metals on semiconductors and insulators", "design": {"substrate": "HfO2 Fm-3m", "film": "Nb6C5", "fit": 1}, "method": "One abrupt interface between two stoichiometric slabs in vacuum, at 0 K, with the film strained to the substrate. Indices are on the axes of each space group's standard setting. Each crystal was relaxed beforehand in r²SCAN+rVV10 in VASP. The learned potential PET-MAD ranked its faces and endings, and with D3 chose the arrangement, and but for magnetic metals and some other magnets set the film's thinning and inner displacements and each slab's far face, which DFT holds as they are. r²SCAN+rVV10 in our DFT code (PAW, 480 eV, dipole correction) relaxed up to 6 Å on each side of the interface, and the same atoms of each slab alone, for up to three pairs of endings. The values are those of the pair with the highest work of separation less the cost of its two cuts, which is the potential's less what the bare slabs gain in DFT. Band edges are those of the unstrained bulk crystals in HSE06, plus any spin–orbit shift from r²SCAN in VASP, lined up by the atoms' potentials in each slab's middle, and followed to the interface along any field there.", "check_against_measurements": {"summary": "The barriers were compared with published measurements on 249 pairs, whatever face was measured and with a pair's two barriers related by its measured gap, and were 0.45 eV off for electrons and 0.53 for holes (root mean square), with the largest misses on wide gaps. Their differences between two substrates under one metal beat predicting none, though for electrons only narrowly without the gaps of over 5 eV, but those between two metals on one substrate didn't: they were 0.44 eV off against 0.38, though 70% of those measured at 0.2 eV or more had the right sign. The works were compared with those of 62 pairs, mostly from liquid drops on ceramics or glass and then raised by 28% (the median by which the solid metals' calculated surface energies exceed their liquids' measured surface tensions), and were 0.76 J/m² too high on average, most of all on nitrides, SiC and diamond, and their differences were worse than predicting none (1.04 against 0.54 J/m²). The dipole is unchecked. Where two metals' barriers were calculated to differ by 0.65 eV or more, the measured difference was typically a third of that, so a ranking of metals is the calculation's, and may not hold in real contacts. The 25 electron barriers that were calculated at 0.6 eV or less, with 1.5 eV or more for holes, were 0.5 eV too low on average. About a fifth of the library was added after this comparison: most of its magnets, ordered alloys and semimetals, every crystal of over 24 atoms, and those with Pr, Nd or a noble gas. Eleven electron barriers with those metals, seven of them Cr's, were then 0.77 eV off, or 0.43 without Cr on BN, which was 2.2 eV too low. Three more were stopped unfinished.", "properties": {"electron barrier": {"bar": "missed, with an error in a change of substrate of 0.63 eV, against a bar of 0.40 and 1.31 for predicting no change", "least_change_taken_as_resolved": "0.65 eV"}, "hole barrier": {"bar": "missed, with an error in a change of substrate of 0.80 eV, against a bar of 0.40 and 1.71 for predicting no change", "least_change_taken_as_resolved": "0.8 eV"}}, "failed": {"a barrier's change between two metals on one substrate": "an error of 0.44 eV, against a bar of 0.40 and 0.38 for predicting no change", "work of separation": "an error in a change of 1.04 J/m², against a bar of 0.45 and 0.54 for predicting no change"}}, "known_limit": "Against measurements of liquid metals on crystals with a gap, this method's works of separation did worse than predicting no change. They are those of ideal, clean faces, and can be many times the measured ones, above all on diamond, SiC and nitrides. Our DFT code often warns that a k-mesh, which is shifted off Γ, lacks the crystal's symmetry. For 107 bulk crystals with that warning, the HSE06 gaps were within 0.1 eV of VASP's. Its effect on the slabs is untested.", "warnings": ["Nothing tests how far the two crystals would react in time, or whether this interface could be grown. Other faces, endings or oxygen contents can give very different values."], "substrate": {"formula": "HfO2", "space_group": "Fm-3m", "lattice_lengths_A": [5.038, 5.038, 5.038], "face": "(111)", "cells_in_the_ending": 1, "outer_planes_before_relaxing": "O, Hf at 0.7 Å, O at 1.5 Å, O at 2.9 Å", "on_the_relaxed_bare_face": "each element's outermost atom lies at a depth of 0.0 Å for O and 0.8 Å for Hf", "hse06_gap_eV": 5.43, "r2scan_rvv10_gap_without_spin_orbit_coupling_eV": 4.29, "spin_orbit_coupling_included": true, "bare_ionisation_energy_eV": 7.86, "bare_electron_affinity_eV": 2.43}, "film": {"formula": "Nb6C5", "space_group": "C2/m", "lattice_lengths_A": [5.478, 9.474, 5.469], "face": "(11-1)", "cells_in_the_ending": 1, "outer_planes_before_relaxing": "Nb₂, C₂ at 0.7 Å, Nb₂ at 1.3 Å, C₂ at 2.0 Å", "on_the_relaxed_bare_face": "each element's outermost atom lies at a depth of 0.0 Å for Nb and 0.4 Å for C", "note": "The lattice lengths are the unstrained crystal's, and the bare levels the strained film's.", "bare_work_function_eV": 3.57}, "fit": "2 cells of Nb₆C₅(11-1) on 6 of HfO₂(111), with [112] along [10-1], in 65.9 Å² and 192 atoms; the film is strained by +2.2% and −2.3% in the plane and +0.2% along its normal", "values": {"electron_barrier_eV": 1.37, "hole_barrier_eV": 4.06, "work_of_separation_J_per_m2": 1.87, "shortest_distance_across_A": 2.09, "interface_dipole_eV": -0.23}, "standard_errors": {}, "definitions": {"electron_barrier_eV": "The substrate's conduction edge less the Fermi level.", "hole_barrier_eV": "The Fermi level less the substrate's valence edge.", "work_of_separation_J_per_m2": "The energy to part the interface into two relaxed slabs, with the film still strained.", "shortest_distance_across_A": "The shortest distance between an atom of the substrate and one of the film.", "interface_dipole_eV": "How far joining raises the film's levels against the substrate's, from where a common vacuum level puts them."}, "search": ["the learned potential PET-MAD, with D3's dispersion, relaxed 32 placings of 2 pairs of endings, and has a work of separation of 2.21 J/m² for this one", "HfO₂ ends, before relaxing and in one cell of its face, in O, Hf at 0.7 Å, O at 1.5 Å, O at 2.9 Å", "Nb₆C₅ ends, before relaxing and in one cell of its face, in Nb₂, C₂ at 0.7 Å, Nb₂ at 1.3 Å, C₂ at 2.0 Å"], "other_endings": ["in the same DFT with Nb₆C₅ ending in C, Nb₂ at 0.7 Å, C₂ at 1.4 Å, Nb₂ at 2.0 Å, which ranks 0.14 J/m² behind: electron barrier 1.50 eV, hole barrier 3.93 eV, dipole +0.43 eV and work of separation 1.74 J/m², with a bare work function of 4.36 eV for Nb₆C₅ and Nb–O nearest across (its joined cell's furthest atom, of O, moved 0.89 Å)"], "bonding": "shortest distance across 2.09 Å (Nb–O, the film's atom first); contacts within 1.17 times their covalent radii and 0.7 Å of both atoms' shortest: Nb–O 7.6 per nm² at 2.09–2.31 Å, Nb–Hf 1.5 per nm² at 3.70 Å", "structure": {"cell_A": [[-7.125, 0.0, 0.0], [1.781, -9.255, 0.0], [0.0, 0.0, 46.08]], "symbols": "O Hf O O Hf O O Hf O O Hf O O Hf O O Hf O O Hf O O Hf O O Hf O O Hf O O Hf O O Hf O O Hf O O Hf O O Hf O O Hf O O Hf O O Hf O O Hf O O Hf O O Hf O O Hf O O Hf O O Hf O O Hf O O Hf O O Hf O O Hf O O Hf O O Hf O O Hf O O Hf O O Hf O O Hf O O Hf O O Hf O O Hf O O Hf O O Hf O O Hf O O Hf O O Hf O C Nb Nb C C Nb Nb C C Nb Nb C Nb Nb C C Nb Nb C C Nb Nb C Nb Nb C C Nb Nb C C Nb Nb C Nb Nb C C Nb Nb C C Nb Nb C Nb Nb C C Nb Nb C C Nb Nb C Nb Nb C C Nb Nb C C Nb Nb", "substrate_atoms": 126, "positions_from_the_learned_potential_A": [[-3.56, -4.11, 6.84], [-3.57, -6.18, 7.64], [-1.78, -5.14, 8.38], [-3.56, -6.17, 9.78], [-1.79, -5.14, 10.52], [-3.56, -4.12, 11.25], [-1.78, -5.14, 12.71], [-3.56, -4.11, 13.44], [-3.56, -6.17, 14.17], [-3.56, -4.11, 15.62], [-3.56, -6.17, 16.35], [-1.78, -5.14, 17.08], [-3.56, -6.17, 18.53], [-1.78, -5.14, 19.26], [-3.56, -4.11, 19.99], [-1.82, -5.18, 21.57], [-3.59, -4.16, 22.23], [-3.75, -6.33, 23.0], [-3.02, -4.39, 24.31], [-3.62, -6.24, 25.09], [-2.0, -6.01, 26.42], [-5.34, -1.03, 6.84], [-5.35, -3.09, 7.64], [-3.56, -2.06, 8.38], [-5.34, -3.09, 9.78], [-3.57, -2.06, 10.52], [-5.34, -1.03, 11.25], [-3.56, -2.06, 12.71], [-5.34, -1.03, 13.44], [-5.34, -3.09, 14.17], [-5.34, -1.03, 15.62], [-5.34, -3.09, 16.35], [-3.56, -2.06, 17.08], [-5.34, -3.09, 18.53], [-3.56, -2.06, 19.26], [-5.34, -1.03, 19.99], [-3.63, -2.13, 21.61], [-5.36, -0.94, 22.13], [-5.41, -3.43, 23.25], [-5.49, -1.07, 24.3], [-5.48, -3.0, 25.31], [-3.61, -2.09, 25.67], [0.0, -4.11, 6.84], [-0.0, -6.18, 7.64], [-5.34, -5.14, 8.38], [0.0, -6.17, 9.78], [-5.35, -5.14, 10.52], [-0.0, -4.12, 11.25], [-5.34, -5.14, 12.71], [0.0, -4.11, 13.44], [-0.0, -6.17, 14.17], [0.0, -4.11, 15.62], [-0.0, -6.17, 16.35], [-5.34, -5.14, 17.08], [-0.0, -6.17, 18.53], [-5.34, -5.14, 19.26], [0.0, -4.11, 19.99], [-5.31, -5.11, 21.41], [0.03, -4.14, 22.1], [0.1, -6.07, 23.02], [-0.21, -4.24, 25.02], [-0.24, -6.24, 25.21], [-4.87, -4.86, 26.0], [-1.78, -1.03, 6.84], [-1.78, -3.09, 7.64], [0.0, -2.06, 8.38], [-1.78, -3.09, 9.78], [-0.01, -2.06, 10.52], [-1.78, -1.03, 11.25], [-0.0, -2.06, 12.71], [-1.78, -1.03, 13.44], [-1.78, -3.09, 14.17], [-1.78, -1.03, 15.62], [-1.78, -3.09, 16.35], [-0.0, -2.06, 17.08], [-1.78, -3.09, 18.53], [0.0, -2.06, 19.26], [-1.78, -1.03, 19.99], [0.09, -2.02, 21.52], [-1.78, -1.02, 22.14], [-1.61, -3.02, 22.92], [-1.74, -0.98, 24.3], [-1.81, -2.92, 24.99], [-0.04, -1.89, 26.02], [-1.78, -7.2, 6.84], [-3.57, -0.01, 7.64], [0.0, -8.23, 8.38], [-3.56, -0.0, 9.78], [-0.01, -8.23, 10.52], [-1.78, -7.2, 11.25], [-0.0, -8.23, 12.71], [-1.78, -7.2, 13.44], [-1.78, -9.26, 14.17], [-1.78, -7.2, 15.62], [-3.56, -0.0, 16.35], [-0.0, -8.23, 17.08], [-3.56, -0.0, 18.53], [0.0, -8.23, 19.26], [-1.78, -7.2, 19.99], [-0.06, -8.2, 21.48], [-1.81, -7.21, 22.13], [-3.59, -0.03, 22.92], [-1.72, -7.24, 24.27], [-3.67, -0.07, 24.99], [-0.22, -8.57, 26.15], [-5.34, -7.2, 6.84], [-0.0, -0.01, 7.64], [-3.56, -8.23, 8.38], [0.0, -0.0, 9.78], [-3.57, -8.23, 10.52], [-5.34, -7.2, 11.25], [-3.56, -8.23, 12.71], [-5.34, -7.2, 13.44], [1.78, -9.26, 14.17], [-5.34, -7.2, 15.62], [-0.0, -0.0, 16.35], [-3.56, -8.23, 17.08], [-0.0, -0.0, 18.53], [-3.56, -8.23, 19.26], [-5.34, -7.2, 19.99], [-3.55, -8.24, 21.44], [-5.41, -7.15, 22.06], [-5.36, -9.06, 22.99], [-5.55, -7.14, 24.9], [1.76, -9.19, 25.1], [-3.51, -8.29, 25.83], [-1.04, -5.71, 39.24], [-3.54, -1.33, 38.55], [-1.15, -3.76, 38.5], [-6.23, -3.97, 38.01], [-1.38, -1.62, 38.1], [-6.32, -1.81, 37.54], [0.28, -8.87, 37.21], [-1.96, -4.39, 36.68], [-4.2, -2.05, 36.67], [-2.14, -2.29, 36.0], [0.14, -4.67, 35.92], [-2.13, -0.18, 35.31], [-2.63, -4.94, 34.63], [-4.81, -2.7, 34.57], [-2.75, -2.93, 33.96], [-0.52, -5.22, 33.95], [-2.79, -0.78, 33.38], [-0.63, -3.15, 33.17], [-5.57, -3.34, 32.62], [-0.67, -1.0, 32.61], [-1.27, -5.87, 31.97], [-3.48, -3.6, 31.93], [-1.29, -3.75, 31.25], [-6.22, -3.9, 30.63], [-1.32, -1.63, 30.6], [-6.35, -1.87, 29.92], [0.33, -8.78, 29.9], [-1.93, -4.31, 29.36], [-4.2, -2.06, 29.21], [-2.11, -2.27, 28.45], [0.1, -4.62, 28.51], [-2.22, -0.19, 28.08], [0.0, -2.54, 28.08], [-5.49, -1.08, 39.24], [0.91, -5.96, 38.55], [-3.82, -8.39, 38.5], [-1.78, -8.6, 38.01], [-4.05, -6.25, 38.1], [-1.87, -6.44, 37.54], [-4.18, -4.24, 37.21], [-4.63, -9.02, 36.68], [0.25, -6.68, 36.67], [-4.81, -6.92, 36.0], [-4.31, -0.04, 35.92], [-4.8, -4.8, 35.31], [0.05, -0.31, 34.63], [-0.36, -7.33, 34.57], [-5.42, -7.55, 33.96], [-4.97, -0.59, 33.95], [-5.46, -5.41, 33.38], [-3.3, -7.78, 33.17], [-1.13, -7.97, 32.61], [-3.34, -5.63, 32.61], [-5.72, -1.24, 31.98], [0.98, -8.22, 31.93], [-3.96, -8.38, 31.25], [-1.78, -8.52, 30.6], [-3.97, -6.25, 30.57], [-1.9, -6.49, 29.87], [-4.13, -4.16, 29.9], [-4.59, -8.97, 29.36], [0.27, -6.66, 29.31], [-4.77, -6.93, 28.47], [-2.51, -9.25, 28.47], [-4.99, -4.84, 28.07], [-2.7, -7.21, 28.01]], "relaxed_positions_A": [[-3.56, -4.11, 6.84], [-3.57, -6.18, 7.64], [-1.78, -5.14, 8.38], [-3.56, -6.17, 9.78], [-1.79, -5.14, 10.52], [-3.56, -4.12, 11.25], [-1.78, -5.14, 12.71], [-3.56, -4.11, 13.44], [-3.56, -6.17, 14.17], [-3.56, -4.11, 15.62], [-3.56, -6.17, 16.35], [-1.78, -5.14, 17.08], [-3.56, -6.17, 18.53], [-1.78, -5.14, 19.26], [-3.56, -4.11, 19.99], [-1.78, -5.16, 21.56], [-3.6, -4.09, 22.2], [-3.72, -6.16, 22.96], [-3.3, -4.16, 24.51], [-3.61, -6.19, 25.05], [-1.85, -5.96, 26.24], [-5.34, -1.03, 6.84], [-5.35, -3.09, 7.64], [-3.56, -2.06, 8.38], [-5.34, -3.09, 9.78], [-3.57, -2.06, 10.52], [-5.34, -1.03, 11.25], [-3.56, -2.06, 12.71], [-5.34, -1.03, 13.44], [-5.34, -3.09, 14.17], [-5.34, -1.03, 15.62], [-5.34, -3.09, 16.35], [-3.56, -2.06, 17.08], [-5.34, -3.09, 18.53], [-3.56, -2.06, 19.26], [-5.34, -1.03, 19.99], [-3.66, -2.12, 21.42], [-5.36, -1.02, 22.19], [-5.34, -3.19, 23.17], [-5.49, -0.88, 24.38], [-5.11, -2.99, 25.28], [-3.47, -1.87, 25.66], [0.0, -4.11, 6.84], [-0.0, -6.18, 7.64], [-5.34, -5.14, 8.38], [0.0, -6.17, 9.78], [-5.35, -5.14, 10.52], [-0.0, -4.12, 11.25], [-5.34, -5.14, 12.71], [0.0, -4.11, 13.44], [0.0, -6.17, 14.17], [0.0, -4.11, 15.62], [0.0, -6.17, 16.35], [-5.34, -5.14, 17.08], [0.0, -6.17, 18.53], [-5.34, -5.14, 19.26], [0.0, -4.11, 19.99], [-5.35, -5.05, 21.41], [0.02, -4.16, 22.26], [0.18, -6.19, 22.96], [-0.41, -4.34, 24.43], [-0.07, -6.22, 25.17], [-5.34, -5.08, 25.71], [-1.78, -1.03, 6.84], [-1.78, -3.09, 7.64], [0.0, -2.06, 8.38], [-1.78, -3.09, 9.78], [-0.01, -2.06, 10.52], [-1.78, -1.03, 11.25], [0.0, -2.06, 12.71], [-1.78, -1.03, 13.44], [-1.78, -3.09, 14.17], [-1.78, -1.03, 15.62], [-1.78, -3.09, 16.35], [0.0, -2.06, 17.08], [-1.78, -3.09, 18.53], [0.0, -2.06, 19.26], [-1.78, -1.03, 19.99], [0.09, -2.17, 21.48], [-1.7, -0.99, 22.15], [-1.83, -2.95, 22.88], [-1.47, -0.9, 24.33], [-1.73, -2.84, 24.95], [0.12, -2.23, 25.84], [-1.78, -7.2, 6.84], [-3.57, -0.01, 7.64], [0.0, -8.23, 8.38], [-3.56, -0.0, 9.78], [-0.01, -8.23, 10.52], [-1.78, -7.2, 11.25], [0.0, -8.23, 12.71], [-1.78, -7.2, 13.44], [-1.78, -9.26, 14.17], [-1.78, -7.2, 15.62], [-3.56, 0.0, 16.35], [0.0, -8.23, 17.08], [-3.56, 0.0, 18.53], [0.0, -8.23, 19.26], [-1.78, -7.2, 19.99], [-0.1, -8.17, 21.42], [-1.76, -7.19, 22.12], [-3.51, -0.15, 22.93], [-1.74, -7.2, 24.18], [-3.63, 0.08, 24.96], [-0.18, -8.41, 26.06], [-5.34, -7.2, 6.84], [-0.0, -0.01, 7.64], [-3.56, -8.23, 8.38], [0.0, -0.0, 9.78], [-3.57, -8.23, 10.52], [-5.34, -7.2, 11.25], [-3.56, -8.23, 12.71], [-5.34, -7.2, 13.44], [1.78, -9.26, 14.17], [-5.34, -7.2, 15.62], [0.0, 0.0, 16.35], [-3.56, -8.23, 17.08], [0.0, 0.0, 18.53], [-3.56, -8.23, 19.26], [-5.34, -7.2, 19.99], [-3.43, -8.22, 21.46], [-5.35, -7.22, 22.18], [-5.33, -9.21, 22.52], [-5.41, -7.4, 24.56], [1.84, -9.24, 25.57], [-3.39, -8.14, 25.93], [-1.01, -5.63, 39.11], [-3.52, -1.25, 38.42], [-1.12, -3.68, 38.37], [-6.21, -3.89, 37.89], [-1.36, -1.54, 37.98], [-6.3, -1.73, 37.41], [0.3, -8.79, 37.09], [-1.93, -4.31, 36.55], [-4.17, -1.97, 36.55], [-2.11, -2.21, 35.87], [0.17, -4.58, 35.8], [-2.1, -0.09, 35.19], [-2.6, -4.86, 34.51], [-4.78, -2.62, 34.45], [-2.72, -2.84, 33.83], [-0.49, -5.14, 33.83], [-2.76, -0.7, 33.26], [-0.6, -3.07, 33.05], [-5.55, -3.26, 32.48], [-0.64, -0.93, 32.49], [-1.26, -5.78, 31.85], [-3.46, -3.55, 31.81], [-1.28, -3.68, 31.11], [-6.22, -3.84, 30.47], [-1.27, -1.56, 30.45], [-6.33, -1.81, 29.81], [0.35, -8.73, 29.81], [-1.94, -4.25, 29.19], [-4.2, -2.02, 29.01], [-2.05, -2.18, 28.37], [0.11, -4.54, 28.35], [-2.16, -0.1, 27.98], [0.02, -2.45, 27.92], [-5.46, -1.0, 39.11], [0.94, -5.88, 38.42], [-3.8, -8.31, 38.37], [-1.75, -8.52, 37.89], [-4.03, -6.17, 37.98], [-1.84, -6.35, 37.41], [-4.15, -4.16, 37.09], [-4.6, -8.93, 36.55], [0.28, -6.59, 36.55], [-4.78, -6.84, 35.87], [-4.28, 0.04, 35.8], [-4.77, -4.72, 35.19], [0.07, -0.23, 34.51], [-0.33, -7.24, 34.45], [-5.39, -7.47, 33.83], [-4.94, -0.51, 33.83], [-5.43, -5.33, 33.26], [-3.27, -7.7, 33.05], [-1.1, -7.89, 32.49], [-3.32, -5.56, 32.47], [-5.71, -1.16, 31.86], [1.01, -8.17, 31.82], [-3.94, -8.31, 31.13], [-1.77, -8.44, 30.47], [-3.94, -6.2, 30.41], [-1.9, -6.41, 29.79], [-4.12, -4.1, 29.74], [-4.55, -8.91, 29.18], [0.24, -6.62, 29.16], [-4.72, -6.91, 28.35], [-2.46, -9.15, 28.39], [-5.01, -4.87, 27.92], [-2.63, -7.11, 27.85]], "largest_force_eV_per_A": 0.064}, "run_times": ["structure search with the learned potential PET-MAD and D3 (192 atoms): 738 s on 16 vCPUs (AMD EPYC).", "r²SCAN+rVV10 potentials and edges of a bulk crystal in our DFT code (3 atoms): 7 s on 16 vCPUs (Intel Xeon).", "HSE06 band edges of a bulk crystal in our DFT code (3 atoms): 8 s on 16 vCPUs (Intel Xeon).", "r²SCAN+rVV10 relaxation of a slab in our DFT code, 6 runs (66 to 192 atoms): 47 to 1,760 s each on 16 vCPUs (AMD EPYC, Intel Xeon).", "r²SCAN+rVV10 single point of a slab in our DFT code, 2 runs (192 atoms): 460 to 727 s each on 60 vCPUs (AMD EPYC, Intel Xeon).", "r²SCAN+rVV10 single point of a slab in our DFT code, 3 runs (66 to 126 atoms): 66 to 363 s each on 16 vCPUs (AMD EPYC)."]}